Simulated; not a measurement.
{"material": "P2₁3 RhSi(100) on P6₃mc CdSe(11-20)", "family": "metals on semiconductors and insulators", "design": {"substrate": "CdSe", "film": "RhSi", "fit": 1}, "method": "One abrupt interface between two stoichiometric slabs in vacuum, at 0 K, with the film strained to the substrate. Indices are on the axes of each space group's standard setting. Each crystal was relaxed beforehand in r²SCAN+rVV10 in VASP. The learned potential PET-MAD ranked its faces and endings, and with D3 chose the arrangement, and but for magnetic metals and some other magnets set the film's thinning and inner displacements and each slab's far face, which DFT holds as they are. r²SCAN+rVV10 in our DFT code (PAW, 480 eV, dipole correction) relaxed up to 6 Å on each side of the interface, and the same atoms of each slab alone, for up to three pairs of endings. The values are those of the pair with the highest work of separation less the cost of its two cuts, which is the potential's less what the bare slabs gain in DFT. Band edges are those of the unstrained bulk crystals in HSE06, plus any spin–orbit shift from r²SCAN in VASP, lined up by the atoms' potentials in each slab's middle, and followed to the interface along any field there.", "check_against_measurements": {"summary": "The barriers were compared with published measurements on 249 pairs, whatever face was measured and with a pair's two barriers related by its measured gap, and were 0.45 eV off for electrons and 0.53 for holes (root mean square), with the largest misses on wide gaps. Their differences between two substrates under one metal beat predicting none, though for electrons only narrowly without the gaps of over 5 eV, but those between two metals on one substrate didn't: they were 0.44 eV off against 0.38, though 70% of those measured at 0.2 eV or more had the right sign. The works were compared with those of 62 pairs, mostly from liquid drops on ceramics or glass and then raised by 28% (the median by which the solid metals' calculated surface energies exceed their liquids' measured surface tensions), and were 0.76 J/m² too high on average, most of all on nitrides, SiC and diamond, and their differences were worse than predicting none (1.04 against 0.54 J/m²). The dipole is unchecked. Where two metals' barriers were calculated to differ by 0.65 eV or more, the measured difference was typically a third of that, so a ranking of metals is the calculation's, and may not hold in real contacts. The 25 electron barriers that were calculated at 0.6 eV or less, with 1.5 eV or more for holes, were 0.5 eV too low on average. About a fifth of the library was added after this comparison: most of its magnets, ordered alloys and semimetals, every crystal of over 24 atoms, and those with Pr, Nd or a noble gas. Eleven electron barriers with those metals, seven of them Cr's, were then 0.77 eV off, or 0.43 without Cr on BN, which was 2.2 eV too low. Three more were stopped unfinished.", "properties": {"electron barrier": {"bar": "missed, with an error in a change of substrate of 0.63 eV, against a bar of 0.40 and 1.31 for predicting no change", "least_change_taken_as_resolved": "0.65 eV"}, "hole barrier": {"bar": "missed, with an error in a change of substrate of 0.80 eV, against a bar of 0.40 and 1.71 for predicting no change", "least_change_taken_as_resolved": "0.8 eV"}}, "failed": {"a barrier's change between two metals on one substrate": "an error of 0.44 eV, against a bar of 0.40 and 0.38 for predicting no change", "work of separation": "an error in a change of 1.04 J/m², against a bar of 0.45 and 0.54 for predicting no change"}}, "known_limit": "Against measurements of liquid metals on crystals with a gap, this method's works of separation did worse than predicting no change. They are those of ideal, clean faces, and can be many times the measured ones, above all on diamond, SiC and nitrides.", "warnings": ["Nothing tests how far the two crystals would react in time, or whether this interface could be grown. Other faces, endings or oxygen contents can give very different values."], "caution": "Some of these results are doubtful; see the notes after them.", "substrate": {"formula": "CdSe", "space_group": "P6_3mc", "lattice_lengths_A": [4.328, 4.328, 7.049], "face": "(11-20)", "cells_in_the_ending": 1, "outer_planes_before_relaxing": "Cd₂Se₂, Cd₂Se₂ at 2.2 Å", "on_the_relaxed_bare_face": "each element's outermost atom lies at a depth of 0.0 Å for Se and 0.7 Å for Cd", "hse06_gap_eV": 1.46, "r2scan_rvv10_gap_without_spin_orbit_coupling_eV": 1.08, "spin_orbit_coupling_included": true, "bare_ionisation_energy_eV": 6.15, "bare_electron_affinity_eV": 4.69}, "film": {"formula": "RhSi", "space_group": "P2_13", "lattice_lengths_A": [4.678, 4.678, 4.678], "face": "(100)", "cells_in_the_ending": 1, "outer_planes_before_relaxing": "RhSi, RhSi at 0.9 Å, RhSi at 2.3 Å", "on_the_relaxed_bare_face": "each element's outermost atom lies at a depth of 0.0 Å for Rh and 0.0 Å for Si", "note": "The lattice lengths are the unstrained crystal's, and the bare levels the strained film's.", "bare_work_function_eV": 4.51}, "fit": "5 cells of RhSi(100) on 2 of CdSe(11-20), with [02-1] along [1-101], in 105.7 Å² and 188 atoms; the film is strained by +1.4% and −4.7% in the plane and +2.5% along its normal", "values": {"electron_barrier_eV": 0.21, "hole_barrier_eV": 1.25, "work_of_separation_J_per_m2": 0.86, "shortest_distance_across_A": 2.33, "interface_dipole_eV": -0.39}, "standard_errors": {"electron_barrier_eV": 0.2, "hole_barrier_eV": 0.2, "interface_dipole_eV": 0.2}, "definitions": {"electron_barrier_eV": "The substrate's conduction edge less the Fermi level.", "hole_barrier_eV": "The Fermi level less the substrate's valence edge.", "work_of_separation_J_per_m2": "The energy to part the interface into two relaxed slabs, with the film still strained.", "shortest_distance_across_A": "The shortest distance between an atom of the substrate and one of the film.", "interface_dipole_eV": "How far joining raises the film's levels against the substrate's, from where a common vacuum level puts them.", "standard_errors": "Rough allowances for tied endings, a field in a slab, charge in r²SCAN's bands or a semimetal's gap on the k-mesh. They aren't statistical, and leave out the method's own error."}, "search": ["the learned potential PET-MAD, with D3's dispersion, relaxed 32 placings, and has a work of separation of 1.06 J/m² for this one", "CdSe ends, before relaxing and in one cell of its face, in Cd₂Se₂, Cd₂Se₂ at 2.2 Å", "RhSi ends, before relaxing and in one cell of its face, in RhSi, RhSi at 0.9 Å, RhSi at 2.3 Å", "RhSi is chiral, and the search may have laid it in either hand"], "other_endings": [], "bonding": "shortest distance across 2.33 Å (Si–Se, the film's atom first); contacts within 1.17 times their covalent radii and 0.7 Å of both atoms' shortest: Si–Se 1.9 per nm² at 2.33–2.59 Å, Rh–Se 3.8 per nm² at 2.53–2.65 Å, Rh–Cd 7.6 per nm² at 2.69–3.32 Å, Si–Cd 2.8 per nm² at 2.74–2.90 Å", "structure": {"cell_A": [[7.049, 7.497, 0.0], [-7.049, 7.497, 0.0], [0.0, 0.0, 48.0]], "symbols": "Cd Cd Se Se Cd Cd Se Se Cd Cd Se Se Cd Cd Se Se Cd Cd Se Se Cd Cd Se Se Cd Cd Se Se Cd Cd Se Se Cd Cd Se Se Cd Cd Se Se Cd Cd Se Se Cd Cd Se Se Cd Cd Se Se Cd Cd Se Se Cd Cd Se Se Cd Cd Se Se Cd Cd Se Se Cd Cd Se Se Cd Cd Se Se Cd Cd Se Se Cd Cd Se Se Cd Cd Se Se Rh Si Si Rh Rh Si Si Rh Rh Si Si Rh Rh Si Si Rh Rh Si Si Rh Rh Si Si Rh Rh Si Si Rh Rh Si Si Rh Rh Si Si Rh Rh Si Si Rh Rh Si Si Rh Rh Si Si Rh Rh Si Si Rh Rh Si Si Rh Rh Si Si Rh Rh Si Si Rh Rh Si Si Rh Rh Si Si Rh Rh Si Si Rh Rh Si Si Rh Rh Si Si Rh Rh Si Si Rh Rh Si Si Rh Rh Si Si Rh Rh Si Si Rh", "substrate_atoms": 88, "positions_from_the_learned_potential_A": [[-0.38, 12.06, 7.63], [-3.91, 10.42, 7.63], [4.26, 5.13, 6.93], [0.74, 2.36, 6.93], [-0.02, 8.74, 9.17], [3.5, 6.25, 9.17], [-2.7, 8.77, 9.27], [0.82, 6.22, 9.27], [-0.03, 12.48, 11.45], [-3.56, 10.01, 11.45], [4.36, 5.01, 11.38], [0.84, 2.48, 11.38], [-0.0, 8.75, 13.57], [3.52, 6.25, 13.57], [-2.65, 8.75, 13.57], [0.87, 6.25, 13.57], [-0.0, 12.5, 15.73], [-3.53, 10.0, 15.73], [4.39, 5.0, 15.73], [0.87, 2.5, 15.73], [-0.0, 8.75, 17.9], [3.52, 6.25, 17.9], [-2.65, 8.75, 17.9], [0.87, 6.25, 17.9], [-0.0, 12.5, 20.06], [-3.53, 10.0, 20.06], [4.39, 5.0, 20.06], [0.87, 2.5, 20.06], [-0.0, 8.75, 22.22], [3.52, 6.25, 22.22], [-2.65, 8.75, 22.22], [0.87, 6.25, 22.22], [-0.01, 12.46, 24.37], [-3.41, 10.02, 24.39], [4.4, 5.03, 24.37], [0.97, 2.57, 24.31], [0.04, 8.87, 26.83], [3.56, 6.12, 26.65], [-2.61, 8.7, 26.51], [0.93, 6.35, 26.49], [0.25, 12.34, 28.77], [-3.78, 9.54, 28.76], [-2.45, 11.87, 28.27], [0.56, 2.49, 28.54], [-0.38, 4.56, 7.63], [3.14, 10.42, 7.63], [-2.79, 5.13, 6.93], [0.74, 9.86, 6.93], [-0.02, 1.24, 9.17], [-3.55, 6.25, 9.17], [4.35, 8.77, 9.27], [0.82, 13.71, 9.27], [-0.03, 4.98, 11.45], [3.49, 10.01, 11.45], [-2.69, 5.01, 11.38], [0.84, 9.98, 11.38], [-0.0, 1.25, 13.57], [-3.53, 6.25, 13.57], [4.39, 8.75, 13.57], [0.87, 13.74, 13.57], [-0.0, 5.0, 15.73], [3.52, 10.0, 15.73], [-2.65, 5.0, 15.73], [0.87, 10.0, 15.73], [-0.0, 1.25, 17.9], [-3.53, 6.25, 17.9], [4.39, 8.75, 17.9], [0.87, 13.74, 17.9], [-0.0, 5.0, 20.06], [3.52, 10.0, 20.06], [-2.65, 5.0, 20.06], [0.87, 10.0, 20.06], [-0.0, 1.25, 22.22], [-3.53, 6.25, 22.22], [4.39, 8.75, 22.22], [0.87, 13.74, 22.22], [0.01, 5.04, 24.39], [3.4, 9.94, 24.39], [-2.64, 4.89, 24.35], [0.79, 9.95, 24.45], [-0.02, 1.15, 26.22], [-3.67, 6.29, 26.26], [4.45, 8.59, 26.49], [0.8, 13.72, 26.57], [-0.06, 5.2, 28.58], [4.32, 9.01, 29.01], [-2.67, 5.92, 28.71], [1.77, 10.33, 28.2], [0.26, 8.65, 41.03], [-1.18, 6.67, 41.07], [-1.84, 9.39, 40.29], [0.93, 5.93, 40.19], [-0.09, 10.3, 38.71], [0.02, 7.81, 38.79], [2.05, 9.58, 37.86], [-2.09, 8.5, 37.84], [0.31, 8.65, 36.38], [-1.23, 6.64, 36.39], [-1.85, 9.36, 35.5], [0.88, 5.95, 35.49], [-0.12, 10.31, 34.04], [0.01, 7.8, 34.06], [2.05, 9.56, 33.11], [-2.12, 8.49, 33.14], [0.29, 8.65, 31.75], [-1.22, 6.62, 31.65], [-1.77, 9.47, 30.88], [0.93, 5.95, 30.92], [4.49, 7.15, 41.03], [3.05, 5.17, 41.07], [2.39, 7.89, 40.29], [-1.89, 11.93, 40.19], [4.14, 8.8, 38.71], [4.25, 6.31, 38.79], [6.28, 8.08, 37.86], [2.14, 7.0, 37.84], [4.54, 7.15, 36.38], [3.0, 5.14, 36.39], [2.4, 7.88, 35.51], [-1.93, 11.98, 35.47], [4.15, 8.81, 34.04], [4.28, 6.32, 34.02], [6.29, 8.11, 33.06], [2.16, 7.02, 33.19], [4.51, 7.2, 31.67], [3.07, 5.15, 31.57], [2.33, 7.86, 30.84], [-1.81, 12.0, 30.72], [-1.15, 4.15, 41.03], [4.46, 9.67, 41.07], [-3.25, 4.89, 40.29], [-0.48, 1.43, 40.19], [-1.5, 5.81, 38.71], [-1.39, 3.31, 38.79], [0.64, 5.08, 37.86], [-3.5, 4.0, 37.84], [-1.1, 4.15, 36.38], [4.41, 9.64, 36.39], [-3.26, 4.86, 35.5], [-0.51, 1.46, 35.48], [-1.56, 5.8, 34.06], [-1.38, 3.31, 34.03], [0.64, 5.09, 33.17], [-3.54, 3.97, 33.11], [-1.13, 4.17, 31.75], [4.46, 9.69, 31.65], [-3.26, 4.83, 30.7], [-0.47, 1.49, 30.72], [-3.97, 10.15, 41.03], [-5.41, 8.17, 41.07], [0.98, 3.39, 40.29], [-3.3, 7.43, 40.19], [2.73, 4.31, 38.71], [-4.21, 9.31, 38.79], [-2.18, 11.07, 37.86], [0.73, 2.5, 37.84], [-3.92, 10.15, 36.38], [-5.46, 8.14, 36.39], [0.98, 3.37, 35.49], [-3.36, 7.46, 35.48], [2.72, 4.31, 34.04], [-4.21, 9.31, 34.03], [-2.18, 11.11, 33.09], [0.75, 2.49, 33.11], [-3.92, 10.18, 31.66], [-5.39, 8.13, 31.52], [1.03, 3.54, 30.82], [-3.21, 7.51, 30.68], [1.67, 13.15, 41.03], [0.23, 11.17, 41.07], [-0.43, 13.89, 40.29], [2.34, 10.43, 40.19], [-5.73, 7.31, 38.71], [1.43, 12.31, 38.79], [-3.59, 6.58, 37.86], [-0.68, 13.0, 37.84], [1.72, 13.15, 36.38], [0.18, 11.14, 36.39], [-0.42, 13.88, 35.49], [2.29, 10.45, 35.48], [-5.75, 7.29, 34.01], [1.43, 12.32, 34.01], [-3.6, 6.58, 33.05], [-0.67, 13.0, 33.07], [-5.31, 5.66, 31.61], [0.23, 11.09, 31.63], [-0.39, 14.06, 30.84], [2.35, 10.36, 30.71]], "relaxed_positions_A": [[-0.38, 12.06, 7.63], [-3.91, 10.42, 7.63], [4.26, 5.13, 6.93], [0.74, 2.36, 6.93], [-0.02, 8.74, 9.17], [3.5, 6.25, 9.17], [-2.7, 8.77, 9.27], [0.82, 6.22, 9.27], [-0.03, 12.48, 11.45], [-3.56, 10.01, 11.45], [4.36, 5.01, 11.38], [0.84, 2.48, 11.38], [-0.0, 8.75, 13.57], [3.52, 6.25, 13.57], [-2.65, 8.75, 13.57], [0.87, 6.25, 13.57], [-0.0, 12.5, 15.73], [-3.53, 10.0, 15.73], [4.39, 5.0, 15.73], [0.87, 2.5, 15.73], [-0.0, 8.75, 17.9], [3.52, 6.25, 17.9], [-2.65, 8.75, 17.9], [0.87, 6.25, 17.9], [-0.0, 12.5, 20.06], [-3.53, 10.0, 20.06], [4.39, 5.0, 20.06], [0.87, 2.5, 20.06], [-0.0, 8.75, 22.22], [3.52, 6.25, 22.22], [-2.65, 8.75, 22.22], [0.87, 6.25, 22.22], [-0.01, 12.45, 24.37], [-3.41, 10.04, 24.39], [4.41, 5.03, 24.36], [0.98, 2.59, 24.29], [0.09, 8.87, 26.83], [3.61, 6.09, 26.69], [-2.57, 8.68, 26.46], [0.97, 6.35, 26.53], [0.35, 12.38, 28.83], [-3.73, 9.53, 28.74], [-2.33, 11.83, 28.25], [0.6, 2.46, 28.53], [-0.38, 4.56, 7.63], [3.14, 10.42, 7.63], [-2.79, 5.13, 6.93], [0.74, 9.86, 6.93], [-0.02, 1.24, 9.17], [-3.55, 6.25, 9.17], [4.35, 8.77, 9.27], [0.82, 13.71, 9.27], [-0.03, 4.98, 11.45], [3.49, 10.01, 11.45], [-2.69, 5.01, 11.38], [0.84, 9.98, 11.38], [-0.0, 1.25, 13.57], [-3.53, 6.25, 13.57], [4.39, 8.75, 13.57], [0.87, 13.74, 13.57], [-0.0, 5.0, 15.73], [3.52, 10.0, 15.73], [-2.65, 5.0, 15.73], [0.87, 10.0, 15.73], [-0.0, 1.25, 17.9], [-3.53, 6.25, 17.9], [4.39, 8.75, 17.9], [0.87, 13.74, 17.9], [-0.0, 5.0, 20.06], [3.52, 10.0, 20.06], [-2.65, 5.0, 20.06], [0.87, 10.0, 20.06], [-0.0, 1.25, 22.22], [-3.53, 6.25, 22.22], [4.39, 8.75, 22.22], [0.87, 13.74, 22.22], [0.03, 5.07, 24.42], [3.41, 9.93, 24.4], [-2.61, 4.88, 24.33], [0.8, 9.95, 24.42], [0.02, 1.16, 26.2], [-3.66, 6.29, 26.23], [4.47, 8.58, 26.47], [0.82, 13.72, 26.54], [-0.12, 5.14, 28.57], [4.38, 9.15, 28.99], [-2.69, 5.93, 28.72], [1.84, 10.38, 28.12], [0.24, 8.64, 41.07], [-1.21, 6.66, 41.1], [-1.87, 9.38, 40.33], [0.91, 5.92, 40.22], [-0.12, 10.3, 38.74], [-0.01, 7.8, 38.83], [2.02, 9.57, 37.9], [-2.11, 8.49, 37.88], [0.29, 8.64, 36.42], [-1.26, 6.63, 36.43], [-1.87, 9.36, 35.53], [0.87, 5.92, 35.52], [-0.14, 10.3, 34.05], [-0.02, 7.79, 34.07], [2.03, 9.56, 33.14], [-2.13, 8.5, 33.13], [0.28, 8.65, 31.74], [-1.23, 6.63, 31.64], [-1.77, 9.48, 30.88], [0.94, 5.96, 30.9], [4.47, 7.14, 41.07], [3.02, 5.16, 41.1], [2.36, 7.88, 40.33], [-1.91, 11.92, 40.22], [4.11, 8.8, 38.74], [4.22, 6.3, 38.83], [6.25, 8.07, 37.9], [2.11, 6.99, 37.88], [4.51, 7.14, 36.42], [2.97, 5.13, 36.43], [2.37, 7.87, 35.55], [-1.95, 11.95, 35.5], [4.12, 8.81, 34.05], [4.25, 6.3, 34.04], [6.26, 8.11, 33.11], [2.13, 7.02, 33.2], [4.49, 7.2, 31.68], [3.07, 5.15, 31.58], [2.34, 7.89, 30.88], [-1.8, 12.0, 30.72], [-1.17, 4.15, 41.07], [4.43, 9.66, 41.1], [-3.28, 4.88, 40.33], [-0.5, 1.42, 40.22], [-1.53, 5.8, 38.74], [-1.42, 3.3, 38.83], [0.61, 5.07, 37.9], [-3.52, 3.99, 37.88], [-1.12, 4.14, 36.42], [4.38, 9.63, 36.43], [-3.28, 4.86, 35.53], [-0.54, 1.44, 35.51], [-1.58, 5.8, 34.06], [-1.41, 3.31, 34.04], [0.62, 5.09, 33.18], [-3.57, 3.99, 33.1], [-1.13, 4.19, 31.74], [4.46, 9.68, 31.7], [-3.26, 4.84, 30.7], [-0.49, 1.5, 30.75], [-3.99, 10.14, 41.07], [-5.44, 8.16, 41.1], [0.95, 3.39, 40.33], [-3.32, 7.42, 40.22], [2.7, 4.3, 38.74], [-4.24, 9.3, 38.83], [-2.21, 11.07, 37.9], [0.71, 2.49, 37.88], [-3.94, 10.14, 36.42], [-5.49, 8.13, 36.43], [0.96, 3.36, 35.52], [-3.37, 7.44, 35.51], [2.7, 4.3, 34.02], [-4.23, 9.31, 34.04], [-2.19, 11.1, 33.1], [0.72, 2.51, 33.1], [-3.93, 10.18, 31.65], [-5.4, 8.12, 31.57], [1.02, 3.55, 30.84], [-3.22, 7.54, 30.68], [1.65, 13.14, 41.07], [0.2, 11.16, 41.1], [-0.46, 13.88, 40.33], [2.32, 10.42, 40.22], [-5.76, 7.3, 38.74], [1.4, 12.3, 38.83], [-3.62, 6.57, 37.9], [-0.7, 12.99, 37.88], [1.7, 13.14, 36.42], [0.15, 11.13, 36.43], [-0.45, 13.87, 35.52], [2.28, 10.44, 35.5], [-5.77, 7.3, 34.02], [1.41, 12.32, 34.03], [-3.63, 6.58, 33.08], [-0.69, 13.02, 33.08], [-5.33, 5.66, 31.6], [0.24, 11.1, 31.68], [-0.41, 14.07, 30.84], [2.37, 10.35, 30.68]], "largest_force_eV_per_A": 0.042}, "notes_on_the_results": {"warnings": ["The Fermi level has reached r²SCAN's own conduction band, whose carriers hold it back, so the barriers are less sure. The edges are read just behind the relaxed atoms.", "The joined cell has rearranged, moving an atom of Cd in CdSe by 1.2 Å, and another search could end elsewhere."]}, "run_times": ["structure search with the learned potential PET-MAD and D3 (188 atoms): 346 s on 16 vCPUs (AMD EPYC).", "r²SCAN+rVV10 potentials and edges of a bulk crystal in our DFT code (4 atoms): 6 s on 16 vCPUs (AMD EPYC).", "HSE06 band edges of a bulk crystal in our DFT code (4 atoms): 26 s on 16 vCPUs (Intel Xeon).", "r²SCAN+rVV10 relaxation of a slab in our DFT code, 3 runs (88 to 188 atoms): 57 to 728 s each on 16 vCPUs (AMD EPYC).", "r²SCAN+rVV10 single point of a slab in our DFT code (188 atoms): 628 s on 60 vCPUs (AMD EPYC).", "r²SCAN+rVV10 single point of a slab in our DFT code, 2 runs (88 to 100 atoms): 60 to 282 s each on 16 vCPUs (AMD EPYC)."]}